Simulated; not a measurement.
{"series": "Adsorption of ammonia and the primary amines, RNH2, on amorphous SiO₂ with 4.1 Si–CH₃ per nm², beyond DFT", "what_changes": "the group R", "about": "These values are gathered from the members' own records, and the series may have further members that aren't given here. A pair of members is compared in the methods that have both. The methods disagree on it if two put it in opposite orders, each by more than any stated margin, and it's otherwise too close to tell if one is within that margin. Signs are counted likewise. A percentage is null where the mean size is within the margin. Agreement between methods doesn't show that they're right.", "quantities": [{"quantity": "adsorption energy, in eV", "methods_and_checks": ["Plane-wave PAW DFT, with one adsorbate in a periodic slab's cell. A learned potential proposed the poses, r²SCAN+rVV10 relaxed the best, and the other functionals took its lowest structure, which they relaxed again on metals and left as it was elsewhere, so another form may be lower in them. Each value is for the lowest structure found in which the adsorbate stays whole, counted from the clean slab and the free adsorbate, and is negative for binding. A member that reacted in every start, or in effect in its lowest structure, is missing. Reactions weren't searched for and no barrier was calculated, so a member with no remark on a lower product may be only metastable too. Members can also differ in their cell, as each one's coverage shows, and unlike surfaces in their slab's thickness and in how fully they're ended. The methods beyond DFT are single points on r²SCAN+rVV10's structures. The RPA takes the whole slab and PBEsol's orbitals, and rSE adds renormalised single excitations. A CCSD(T)-corrected value is RPA+rSE's on the slab, or failing that r²SCAN+rVV10's, plus CCSD(T)'s difference from it on a capped cluster."], "members": [{"member": "NH3", "note": "0.7 per nm²; hydrogen-bonded, reaching below the outermost atoms; in r²SCAN+rVV10 its class is unchecked against measurements; in CCSD(T) its class is unchecked against measurements", "CCSD(T)-corrected": -0.33, "RPA+rSE": -0.35, "RPA": -0.27, "r²SCAN+rVV10": -0.37, "rev-vdW-DF2": -0.36, "RPBE-D3": -0.37, "HSE06-D3": -0.4, "ωB97M-V": -0.38}, {"member": "aniline", "note": "0.7 per nm²; no bond to the surface, reaching below the outermost atoms; in r²SCAN+rVV10 its class is unchecked against measurements; in CCSD(T) its class is unchecked against measurements; a value beyond DFT has a doubt", "CCSD(T)-corrected": -0.72, "RPA+rSE": -0.75, "RPA": -0.61, "r²SCAN+rVV10": -0.83, "rev-vdW-DF2": -0.76, "RPBE-D3": -0.78, "HSE06-D3": -0.93, "ωB97M-V": -0.92}], "agreement": {"margin": 0.05, "all methods": {"on_each_member's_sign": {"agree": 2, "disagree": 0}, "on_each_pair's_order": {"agree": 1, "disagree": 0}}, "RPA+rSE against CCSD(T)-corrected": {"on_each_member's_sign": {"agree": 2, "disagree": 0}, "on_each_pair's_order": {"agree": 1, "disagree": 0}, "mean_difference": -0.025, "mean_absolute_difference_as_percent_of_the_mean_size": 4.8, "mean_absolute_difference_in_changes_between_members_as_percent_of_their_mean_size": 2.6}, "RPA against CCSD(T)-corrected": {"on_each_member's_sign": {"agree": 2, "disagree": 0}, "on_each_pair's_order": {"agree": 1, "disagree": 0}, "mean_difference": 0.085, "mean_absolute_difference_as_percent_of_the_mean_size": 16.2, "mean_absolute_difference_in_changes_between_members_as_percent_of_their_mean_size": 12.8}, "r²SCAN+rVV10 against CCSD(T)-corrected": {"on_each_member's_sign": {"agree": 2, "disagree": 0}, "on_each_pair's_order": {"agree": 1, "disagree": 0}, "mean_difference": -0.075, "mean_absolute_difference_as_percent_of_the_mean_size": 14.3, "mean_absolute_difference_in_changes_between_members_as_percent_of_their_mean_size": 17.9}, "rev-vdW-DF2 against CCSD(T)-corrected": {"on_each_member's_sign": {"agree": 2, "disagree": 0}, "on_each_pair's_order": {"agree": 1, "disagree": 0}, "mean_difference": -0.035, "mean_absolute_difference_as_percent_of_the_mean_size": 6.7, "mean_absolute_difference_in_changes_between_members_as_percent_of_their_mean_size": 2.6}, "RPBE-D3 against CCSD(T)-corrected": {"on_each_member's_sign": {"agree": 2, "disagree": 0}, "on_each_pair's_order": {"agree": 1, "disagree": 0}, "mean_difference": -0.05, "mean_absolute_difference_as_percent_of_the_mean_size": 9.5, "mean_absolute_difference_in_changes_between_members_as_percent_of_their_mean_size": 5.1}, "HSE06-D3 against CCSD(T)-corrected": {"on_each_member's_sign": {"agree": 2, "disagree": 0}, "on_each_pair's_order": {"agree": 1, "disagree": 0}, "mean_difference": -0.14, "mean_absolute_difference_as_percent_of_the_mean_size": 26.7, "mean_absolute_difference_in_changes_between_members_as_percent_of_their_mean_size": 35.9}, "ωB97M-V against CCSD(T)-corrected": {"on_each_member's_sign": {"agree": 2, "disagree": 0}, "on_each_pair's_order": {"agree": 1, "disagree": 0}, "mean_difference": -0.125, "mean_absolute_difference_as_percent_of_the_mean_size": 23.8, "mean_absolute_difference_in_changes_between_members_as_percent_of_their_mean_size": 38.5}}}]}